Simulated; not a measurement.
{"material": "F-43m BN(110) on P-4m2 HgCdTe₂(001) [zincblende (100)]", "family": "junctions of semiconductors and insulators", "design": {"substrate": "HgCdTe2", "film": "BN F-43m", "fit": 1}, "method": "One abrupt interface between two stoichiometric slabs in vacuum, at 0 K, with the film strained to the substrate. Indices are on the axes of each space group's standard setting. Each crystal was relaxed beforehand in r²SCAN+rVV10 in VASP. The learned potential PET-MAD ranked its faces and endings, and with D3 chose the arrangement, and but for magnetic metals and some other magnets set the film's thinning and inner displacements and each slab's far face, which DFT holds as they are. r²SCAN+rVV10 in our DFT code (PAW, 480 eV, dipole correction) relaxed up to 6 Å on each side of the interface, and the same atoms of each slab alone, for up to three pairs of endings. The values are those of the pair with the highest work of separation less the cost of its two cuts, which is the potential's less what the bare slabs gain in DFT. Band edges are those of the unstrained bulk crystals in HSE06, plus any spin–orbit shift from r²SCAN in VASP, lined up by the atoms' potentials in each slab's middle, and followed to the interface along any field there.", "check_against_measurements": {"summary": "The valence offsets were compared with published measurements on 103 pairs, whatever face was measured, and the conduction offsets on 40, many of them derived from measured gaps. They were 0.91 and 0.93 eV off (root mean square). Half of the valence offsets were within 0.38 eV, but 19 missed by over 1 eV, and the worst by 3.9 eV. Sorted afterwards, those with a face that is said to be made neutral by a partly filled plane, or with a warning of a field, did no better than predicting no change, and those with a gap of over 6 eV were about 1.2 eV off. The work and the dipole are unchecked. About a fifth of the library was added after this comparison: most of its magnets, ordered alloys and semimetals, every crystal of over 24 atoms, and those with Pr, Nd or a noble gas.", "properties": {"valence offset": {"bar": "missed, with a mean error in a change of 0.92 eV, against a bar of 0.35 and 1.76 for predicting no change", "least_change_taken_as_resolved": "0.95 eV"}, "conduction offset": {"bar": "missed, with a mean error in a change of 0.70 eV, against a bar of 0.35 and 1.42 for predicting no change", "least_change_taken_as_resolved": "0.95 eV"}}}, "warnings": ["Spin–orbit coupling may close or invert HgCdTe₂'s gap, which these edges don't allow for, so they may be out by a few tenths of an eV.", "Under this face, HgCdTe₂'s ordered cell has planes with unlike shares of Hg and Cd, where a random alloy's are alike. So its bare levels and the values belong to this ordering and ending, and needn't be the alloy's.", "HgCdTe₂ is a small ordered cell, which stands for a crystal whose mixed atoms are usually disordered. Its gap and band edges may differ from a random one's by a few tenths of an eV.", "Nothing tests how far the two crystals would react in time, or whether this interface could be grown. Other faces, endings or oxygen contents can give very different values."], "caution": "Some of these results are doubtful; see the notes after them.", "substrate": {"formula": "HgCdTe2", "space_group": "P-4m2", "lattice_lengths_A": [4.609, 4.609, 6.555], "face": "(001)", "cells_in_the_ending": 2, "outer_planes_before_relaxing": "Hg, Te₂ at 1.6 Å", "on_the_relaxed_bare_face": "each element's outermost atom lies at a depth of 0.0 Å for Hg, 0.1 Å for Te and 1.8 Å for Cd", "hse06_gap_eV": 0.43, "r2scan_rvv10_gap_without_spin_orbit_coupling_eV": 0.29, "spin_orbit_coupling_included": true, "bare_ionisation_energy_eV": 5.08, "bare_electron_affinity_eV": 4.64}, "film": {"formula": "BN", "space_group": "F-43m", "lattice_lengths_A": [3.611, 3.611, 3.611], "face": "(110)", "cells_in_the_ending": 1, "outer_planes_before_relaxing": "BN, BN at 1.3 Å, BN at 2.6 Å", "on_the_relaxed_bare_face": "each element's outermost atom lies at a depth of 0.0 Å for N and 0.2 Å for B", "note": "The lattice lengths are the unstrained crystal's, and the bare levels the strained film's.", "hse06_gap_eV": 5.79, "r2scan_rvv10_gap_without_spin_orbit_coupling_eV": 4.96, "spin_orbit_coupling_included": false, "bare_ionisation_energy_eV": 8.01, "bare_electron_affinity_eV": 2.22}, "fit": "9 cells of BN(110) on 4 of HgCdTe₂(001), with [1-11] along [110], in 85.0 Å² and 262 atoms; the film is strained by +4.2% and −1.7% in the plane and +0.1% along its normal", "values": {"valence_offset_eV": -3.08, "conduction_offset_eV": 2.28, "work_of_separation_J_per_m2": 0.26, "shortest_distance_across_A": 3.12, "interface_dipole_eV": -0.14, "alignment": "straddling (type I), with the lower conduction edge in HgCdTe₂ and the higher valence edge in HgCdTe₂"}, "standard_errors": {}, "definitions": {"valence_offset_eV": "The film's valence edge less the substrate's.", "conduction_offset_eV": "The film's conduction edge less the substrate's.", "work_of_separation_J_per_m2": "The energy to part the interface into two relaxed slabs, with the film still strained.", "shortest_distance_across_A": "The shortest distance between an atom of the substrate and one of the film.", "interface_dipole_eV": "How far joining raises the film's levels against the substrate's, from where a common vacuum level puts them."}, "search": ["the learned potential PET-MAD, with D3's dispersion, relaxed 32 placings, and has a work of separation of 0.25 J/m² for this one", "HgCdTe₂(001) is made neutral by a partly filled outer plane, and ends, before relaxing and in 2 cells of its face, in Hg, Te₂ at 1.6 Å", "BN ends, before relaxing and in one cell of its face, in BN, BN at 1.3 Å, BN at 2.6 Å", "HgCdTe₂'s indices are on its ordered cell's axes, and its (001) is the (100) face of its parent zincblende"], "other_endings": [], "bonding": "shortest distance across 3.12 Å (N–Hg, the film's atom first); contacts within 1.17 times their covalent radii and 0.7 Å of both atoms' shortest: none", "structure": {"cell_A": [[4.609, 4.609, 0.0], [-9.218, 9.218, 0.0], [0.0, 0.0, 53.76]], "symbols": "Hg Te Te Cd Cd Te Te Hg Hg Te Te Cd Cd Te Te Hg Hg Te Te Cd Cd Te Te Hg Hg Te Te Cd Cd Te Te Hg Hg Te Te Cd Cd Te Te Hg Hg Te Te Cd Cd Te Te Hg Hg Te Te Cd Cd Te Te Hg Hg Te Te Cd Cd Te Te Hg B N B N B N B N B N B N B N B N B N B N B N B N B N B N B N B N B N B N B N B N B N B N B N B N B N B N B N B N B N B N B N B N B N B N B N B N B N B N B N B N B N B N B N B N B N B N B N B N B N B N B N B N B N B N B N B N B N B N B N B N B N B N B N B N B N B N B N B N B N B N B N B N B N B N B N B N B N B N B N B N B N B N B N B N B N B N B N B N B N B N B N B N B N B N B N B N B N B N B N", "substrate_atoms": 64, "positions_from_the_learned_potential_A": [[0.0, 0.0, 7.3], [0.0, 6.58, 7.41], [-0.0, 2.63, 7.42], [-6.91, 11.51, 9.11], [2.3, 6.9, 9.11], [2.32, 4.6, 10.75], [-2.32, 4.6, 10.74], [0.0, 0.0, 12.39], [0.0, 4.61, 12.39], [-0.0, 6.91, 14.04], [0.0, 2.3, 14.04], [2.3, 2.3, 15.67], [2.3, 6.91, 15.67], [2.3, 4.61, 17.3], [-2.3, 4.61, 17.3], [0.0, 0.0, 18.95], [0.0, 4.61, 18.95], [-0.0, 6.91, 20.59], [0.0, 2.3, 20.59], [2.3, 2.3, 22.23], [2.3, 6.91, 22.23], [2.3, 4.61, 23.86], [-2.3, 4.61, 23.86], [0.0, 0.0, 25.5], [0.0, 4.61, 25.5], [-0.07, 6.91, 27.13], [-0.03, 2.32, 27.13], [-6.9, 11.51, 28.73], [2.25, 6.97, 28.76], [2.61, 4.64, 30.36], [-2.65, 4.63, 30.49], [-0.02, 4.62, 30.56], [-4.61, 4.61, 7.3], [-4.61, 11.19, 7.41], [-4.61, 7.24, 7.42], [-2.3, 6.91, 9.11], [-2.31, 11.51, 9.11], [-2.29, 9.21, 10.75], [-6.93, 9.21, 10.74], [-4.61, 4.61, 12.39], [-4.61, 9.22, 12.39], [-4.61, 11.52, 14.04], [-4.61, 6.91, 14.04], [-2.3, 6.91, 15.67], [-2.3, 11.52, 15.67], [-2.3, 9.22, 17.3], [-6.91, 9.22, 17.3], [-4.61, 4.61, 18.95], [-4.61, 9.22, 18.95], [-4.61, 11.52, 20.59], [-4.61, 6.91, 20.59], [-2.3, 6.91, 22.23], [-2.3, 11.52, 22.23], [-2.3, 9.22, 23.86], [-6.91, 9.22, 23.86], [-4.61, 4.61, 25.5], [-4.61, 9.22, 25.5], [-4.57, 11.51, 27.13], [-4.63, 6.92, 27.13], [-2.36, 6.95, 28.83], [-2.29, 11.48, 28.84], [-2.03, 9.19, 30.55], [-7.28, 9.23, 30.4], [-4.67, 9.24, 30.87], [0.26, 0.68, 46.24], [3.7, 4.39, 46.46], [-5.4, 12.65, 45.24], [-4.0, 12.03, 45.23], [-3.87, 11.11, 43.9], [3.68, 4.32, 43.92], [-5.4, 12.65, 42.65], [-4.0, 12.0, 42.65], [0.23, 0.87, 41.37], [3.68, 4.32, 41.37], [-5.4, 12.65, 40.09], [-4.0, 12.0, 40.09], [-3.87, 11.11, 38.82], [3.68, 4.32, 38.82], [-5.4, 12.65, 37.54], [-4.0, 12.0, 37.54], [-3.86, 11.11, 36.3], [3.69, 4.33, 36.27], [-5.4, 12.65, 34.96], [-3.99, 12.03, 34.97], [-3.83, 10.93, 33.96], [3.71, 4.39, 33.74], [-6.4, 10.41, 46.24], [-7.57, 9.52, 46.46], [-7.45, 8.55, 45.24], [-6.04, 7.93, 45.23], [-5.92, 7.01, 43.9], [-7.58, 9.44, 43.92], [-7.45, 8.55, 42.65], [-6.05, 7.91, 42.65], [-6.43, 10.6, 41.37], [-7.58, 9.44, 41.37], [-7.45, 8.55, 40.09], [-6.05, 7.91, 40.09], [-5.92, 7.02, 38.82], [-7.58, 9.44, 38.82], [-7.45, 8.55, 37.54], [-6.05, 7.91, 37.54], [-5.91, 7.01, 36.29], [-7.57, 9.45, 36.27], [-7.44, 8.57, 34.96], [-6.04, 7.94, 34.96], [-5.88, 6.83, 33.95], [-7.56, 9.52, 33.74], [2.31, 4.77, 46.24], [1.14, 3.88, 46.46], [1.26, 2.92, 45.24], [-6.56, 11.52, 45.23], [-6.43, 10.6, 43.9], [1.12, 3.81, 43.92], [1.25, 2.92, 42.65], [-6.56, 11.49, 42.65], [2.28, 4.97, 41.37], [1.12, 3.81, 41.37], [1.25, 2.92, 40.09], [-6.56, 11.49, 40.09], [-6.43, 10.6, 38.82], [1.12, 3.81, 38.82], [1.25, 2.92, 37.54], [-6.56, 11.49, 37.54], [-6.42, 10.6, 36.3], [1.13, 3.81, 36.26], [1.26, 2.92, 34.95], [-6.55, 11.52, 34.97], [-6.4, 10.42, 33.95], [1.15, 3.88, 33.73], [-2.81, 3.75, 46.24], [0.63, 7.47, 46.46], [0.74, 6.5, 45.24], [2.15, 5.88, 45.23], [2.28, 4.96, 43.9], [0.61, 7.39, 43.92], [0.74, 6.5, 42.65], [2.15, 5.86, 42.65], [-2.84, 3.94, 41.37], [0.61, 7.4, 41.37], [0.74, 6.5, 40.09], [2.15, 5.86, 40.09], [2.28, 4.97, 38.82], [0.61, 7.4, 38.82], [0.74, 6.5, 37.54], [2.15, 5.86, 37.54], [2.28, 4.97, 36.29], [0.61, 7.4, 36.26], [0.75, 6.51, 34.95], [2.15, 5.89, 34.96], [2.31, 4.78, 33.95], [0.63, 7.47, 33.72], [-0.25, 4.26, 46.24], [-1.42, 3.37, 46.46], [-1.31, 2.4, 45.24], [0.1, 1.79, 45.23], [0.23, 0.87, 43.9], [-1.44, 3.3, 43.92], [-1.31, 2.41, 42.65], [0.1, 1.76, 42.65], [-0.28, 4.46, 41.37], [-1.44, 3.3, 41.37], [-1.31, 2.41, 40.09], [0.1, 1.76, 40.09], [0.23, 0.87, 38.82], [-1.44, 3.3, 38.82], [-1.31, 2.41, 37.54], [0.1, 1.76, 37.54], [0.24, 0.87, 36.3], [-1.44, 3.3, 36.27], [-1.3, 2.41, 34.95], [0.11, 1.79, 34.97], [0.26, 0.68, 33.96], [-1.41, 3.37, 33.74], [-0.77, 7.85, 46.24], [-1.93, 6.95, 46.46], [-1.82, 5.99, 45.24], [-0.41, 5.37, 45.23], [-0.28, 4.45, 43.9], [-1.95, 6.88, 43.92], [-1.82, 5.99, 42.65], [-0.41, 5.35, 42.65], [-0.79, 8.04, 41.37], [-1.95, 6.88, 41.37], [-1.82, 5.99, 40.09], [-0.41, 5.35, 40.09], [-0.28, 4.46, 38.82], [-1.95, 6.88, 38.82], [-1.82, 5.99, 37.54], [-0.41, 5.35, 37.54], [-0.28, 4.45, 36.29], [-1.95, 6.88, 36.27], [-1.82, 5.99, 34.95], [-0.41, 5.38, 34.96], [-0.25, 4.27, 33.95], [-1.93, 6.96, 33.72], [-5.89, 6.82, 46.24], [-2.45, 10.54, 46.46], [-2.33, 9.57, 45.24], [-0.92, 8.95, 45.23], [-0.79, 8.04, 43.9], [-2.46, 10.47, 43.92], [-2.33, 9.58, 42.65], [-0.92, 8.93, 42.65], [-5.92, 7.02, 41.37], [-2.46, 10.47, 41.37], [-2.33, 9.58, 40.09], [-0.92, 8.93, 40.09], [-0.79, 8.04, 38.82], [-2.46, 10.47, 38.82], [-2.33, 9.58, 37.54], [-0.92, 8.93, 37.54], [-0.79, 8.03, 36.29], [-2.45, 10.46, 36.27], [-2.33, 9.57, 34.95], [-0.92, 8.96, 34.95], [-0.76, 7.85, 33.94], [-2.44, 10.55, 33.74], [-3.33, 7.33, 46.24], [-4.49, 6.44, 46.46], [-4.38, 5.48, 45.24], [-2.97, 4.86, 45.23], [-2.84, 3.94, 43.9], [-4.51, 6.37, 43.92], [-4.38, 5.48, 42.65], [-2.97, 4.84, 42.65], [-3.36, 7.53, 41.37], [-4.51, 6.37, 41.37], [-4.38, 5.48, 40.09], [-2.97, 4.84, 40.09], [-2.84, 3.94, 38.82], [-4.51, 6.37, 38.82], [-4.38, 5.48, 37.54], [-2.97, 4.84, 37.54], [-2.84, 3.94, 36.28], [-4.51, 6.36, 36.27], [-4.37, 5.48, 34.95], [-2.97, 4.86, 34.95], [-2.81, 3.76, 33.93], [-4.49, 6.45, 33.73], [-3.84, 10.92, 46.24], [-5.01, 10.03, 46.46], [-4.89, 9.06, 45.24], [-3.48, 8.44, 45.23], [-3.35, 7.52, 43.9], [-5.02, 9.96, 43.92], [-4.89, 9.06, 42.65], [-3.49, 8.42, 42.65], [-3.87, 11.11, 41.37], [-5.02, 9.96, 41.37], [-4.89, 9.06, 40.09], [-3.49, 8.42, 40.09], [-3.36, 7.53, 38.82], [-5.02, 9.96, 38.82], [-4.89, 9.06, 37.54], [-3.49, 8.42, 37.54], [-3.36, 7.52, 36.29], [-5.02, 9.96, 36.27], [-4.89, 9.06, 34.95], [-3.48, 8.44, 34.96], [-3.32, 7.34, 33.94], [-5.0, 10.04, 33.71]], "relaxed_positions_A": [[0.0, 0.0, 7.3], [0.0, 6.58, 7.41], [-0.0, 2.63, 7.42], [-6.91, 11.51, 9.11], [2.3, 6.9, 9.11], [2.32, 4.6, 10.75], [-2.32, 4.6, 10.74], [0.0, 0.0, 12.39], [0.0, 4.61, 12.39], [0.0, 6.91, 14.04], [0.0, 2.3, 14.04], [2.3, 2.3, 15.67], [2.3, 6.91, 15.67], [2.3, 4.61, 17.3], [-2.3, 4.61, 17.3], [0.0, 0.0, 18.95], [0.0, 4.61, 18.95], [0.0, 6.91, 20.59], [0.0, 2.3, 20.59], [2.3, 2.3, 22.23], [2.3, 6.91, 22.23], [2.3, 4.61, 23.86], [-2.3, 4.61, 23.86], [0.0, 0.0, 25.5], [0.0, 4.61, 25.5], [-0.04, 6.9, 27.14], [-0.03, 2.33, 27.13], [-6.92, 11.51, 28.73], [2.26, 6.98, 28.77], [2.6, 4.64, 30.37], [-2.67, 4.63, 30.52], [-0.03, 4.64, 30.57], [-4.61, 4.61, 7.3], [-4.61, 11.19, 7.41], [-4.61, 7.24, 7.42], [-2.3, 6.91, 9.11], [-2.31, 11.51, 9.11], [-2.29, 9.21, 10.75], [-6.93, 9.21, 10.74], [-4.61, 4.61, 12.39], [-4.61, 9.22, 12.39], [-4.61, 11.52, 14.04], [-4.61, 6.91, 14.04], [-2.3, 6.91, 15.67], [-2.3, 11.52, 15.67], [-2.3, 9.22, 17.3], [-6.91, 9.22, 17.3], [-4.61, 4.61, 18.95], [-4.61, 9.22, 18.95], [-4.61, 11.52, 20.59], [-4.61, 6.91, 20.59], [-2.3, 6.91, 22.23], [-2.3, 11.52, 22.23], [-2.3, 9.22, 23.86], [-6.91, 9.22, 23.86], [-4.61, 4.61, 25.5], [-4.61, 9.22, 25.5], [-4.6, 11.5, 27.13], [-4.61, 6.92, 27.13], [-2.34, 6.92, 28.8], [-2.29, 11.45, 28.77], [-2.0, 9.18, 30.51], [-7.26, 9.19, 30.36], [-4.64, 9.19, 30.77], [0.27, 0.69, 46.28], [3.71, 4.4, 46.49], [-5.39, 12.66, 45.28], [-3.98, 12.04, 45.26], [-3.85, 11.12, 43.94], [3.7, 4.33, 43.95], [-5.39, 12.66, 42.69], [-3.98, 12.01, 42.69], [0.24, 0.88, 41.41], [3.7, 4.33, 41.41], [-5.39, 12.66, 40.13], [-3.98, 12.01, 40.13], [-3.85, 11.12, 38.85], [3.7, 4.33, 38.85], [-5.39, 12.66, 37.57], [-3.98, 12.01, 37.57], [-3.86, 11.11, 36.32], [3.7, 4.33, 36.31], [-5.38, 12.65, 34.98], [-3.98, 12.04, 35.0], [-3.82, 10.95, 33.98], [3.72, 4.39, 33.77], [-6.38, 10.42, 46.28], [-7.55, 9.52, 46.49], [-7.44, 8.56, 45.28], [-6.03, 7.94, 45.26], [-5.9, 7.02, 43.94], [-7.57, 9.45, 43.95], [-7.44, 8.56, 42.69], [-6.03, 7.92, 42.69], [-6.41, 10.61, 41.41], [-7.57, 9.45, 41.41], [-7.44, 8.56, 40.13], [-6.03, 7.92, 40.13], [-5.9, 7.03, 38.85], [-7.57, 9.45, 38.85], [-7.44, 8.56, 37.57], [-6.03, 7.92, 37.57], [-5.9, 7.01, 36.32], [-7.56, 9.45, 36.31], [-7.43, 8.56, 34.98], [-6.03, 7.94, 35.0], [-5.87, 6.84, 33.97], [-7.55, 9.52, 33.77], [2.32, 4.78, 46.28], [1.15, 3.89, 46.49], [1.27, 2.93, 45.28], [-6.54, 11.52, 45.26], [-6.41, 10.61, 43.94], [1.14, 3.82, 43.95], [1.27, 2.93, 42.69], [-6.54, 11.5, 42.69], [2.29, 4.98, 41.41], [1.14, 3.82, 41.41], [1.27, 2.93, 40.13], [-6.54, 11.5, 40.13], [-6.41, 10.61, 38.85], [1.14, 3.82, 38.85], [1.27, 2.93, 37.57], [-6.54, 11.5, 37.57], [-6.42, 10.61, 36.32], [1.13, 3.82, 36.31], [1.27, 2.92, 34.98], [-6.54, 11.52, 34.99], [-6.39, 10.43, 33.97], [1.15, 3.88, 33.76], [-2.8, 3.76, 46.28], [0.64, 7.48, 46.49], [0.76, 6.51, 45.28], [2.16, 5.89, 45.26], [2.29, 4.97, 43.94], [0.63, 7.4, 43.95], [0.76, 6.51, 42.69], [2.16, 5.87, 42.69], [-2.83, 3.95, 41.41], [0.63, 7.41, 41.41], [0.76, 6.51, 40.13], [2.16, 5.87, 40.13], [2.29, 4.98, 38.85], [0.63, 7.41, 38.85], [0.76, 6.51, 37.57], [2.16, 5.87, 37.57], [2.3, 4.97, 36.32], [0.62, 7.4, 36.3], [0.76, 6.51, 34.97], [2.16, 5.88, 34.99], [2.32, 4.78, 33.96], [0.64, 7.47, 33.75], [-0.24, 4.27, 46.28], [-1.41, 3.38, 46.49], [-1.29, 2.41, 45.28], [0.12, 1.8, 45.26], [0.24, 0.88, 43.94], [-1.42, 3.31, 43.95], [-1.29, 2.42, 42.69], [0.11, 1.77, 42.69], [-0.27, 4.47, 41.41], [-1.42, 3.31, 41.41], [-1.29, 2.42, 40.13], [0.11, 1.77, 40.13], [0.24, 0.88, 38.85], [-1.42, 3.31, 38.85], [-1.29, 2.42, 37.57], [0.11, 1.77, 37.57], [0.25, 0.88, 36.32], [-1.43, 3.3, 36.3], [-1.29, 2.41, 34.97], [0.11, 1.79, 35.0], [0.27, 0.69, 33.97], [-1.41, 3.37, 33.76], [-0.75, 7.86, 46.28], [-1.92, 6.96, 46.49], [-1.8, 6.0, 45.28], [-0.4, 5.38, 45.26], [-0.27, 4.46, 43.94], [-1.93, 6.89, 43.95], [-1.8, 6.0, 42.69], [-0.4, 5.36, 42.69], [-0.78, 8.05, 41.41], [-1.93, 6.89, 41.41], [-1.8, 6.0, 40.13], [-0.4, 5.36, 40.13], [-0.27, 4.47, 38.85], [-1.93, 6.89, 38.85], [-1.8, 6.0, 37.57], [-0.4, 5.36, 37.57], [-0.27, 4.46, 36.32], [-1.93, 6.88, 36.3], [-1.8, 5.99, 34.96], [-0.4, 5.37, 34.99], [-0.24, 4.27, 33.97], [-1.92, 6.96, 33.76], [-5.87, 6.83, 46.28], [-2.43, 10.55, 46.49], [-2.31, 9.58, 45.28], [-0.91, 8.96, 45.26], [-0.78, 8.05, 43.94], [-2.45, 10.48, 43.95], [-2.32, 9.59, 42.69], [-0.91, 8.94, 42.69], [-5.9, 7.03, 41.41], [-2.45, 10.48, 41.41], [-2.32, 9.59, 40.13], [-0.91, 8.94, 40.13], [-0.78, 8.05, 38.85], [-2.45, 10.48, 38.85], [-2.32, 9.59, 37.57], [-0.91, 8.94, 37.57], [-0.78, 8.04, 36.31], [-2.45, 10.47, 36.31], [-2.32, 9.58, 34.97], [-0.92, 8.96, 34.98], [-0.75, 7.86, 33.94], [-2.44, 10.56, 33.78], [-3.31, 7.34, 46.28], [-4.48, 6.45, 46.49], [-4.36, 5.49, 45.28], [-2.96, 4.87, 45.26], [-2.83, 3.95, 43.94], [-4.49, 6.38, 43.95], [-4.36, 5.49, 42.69], [-2.96, 4.85, 42.69], [-3.34, 7.54, 41.41], [-4.49, 6.38, 41.41], [-4.36, 5.49, 40.13], [-2.96, 4.85, 40.13], [-2.83, 3.95, 38.85], [-4.49, 6.38, 38.85], [-4.36, 5.49, 37.57], [-2.96, 4.85, 37.57], [-2.83, 3.95, 36.31], [-4.49, 6.38, 36.3], [-4.37, 5.48, 34.96], [-2.96, 4.86, 34.98], [-2.8, 3.77, 33.94], [-4.48, 6.45, 33.76], [-3.82, 10.93, 46.28], [-4.99, 10.04, 46.49], [-4.88, 9.07, 45.28], [-3.47, 8.45, 45.26], [-3.34, 7.53, 43.94], [-5.01, 9.96, 43.95], [-4.88, 9.07, 42.69], [-3.47, 8.43, 42.69], [-3.85, 11.12, 41.41], [-5.01, 9.97, 41.41], [-4.88, 9.07, 40.13], [-3.47, 8.43, 40.13], [-3.34, 7.54, 38.85], [-5.01, 9.97, 38.85], [-4.88, 9.07, 37.57], [-3.47, 8.43, 37.57], [-3.33, 7.53, 36.31], [-5.02, 9.96, 36.3], [-4.88, 9.07, 34.97], [-3.48, 8.45, 34.99], [-3.31, 7.35, 33.96], [-4.99, 10.04, 33.75]], "largest_force_eV_per_A": 0.242}, "notes_on_the_results": {"known_limit": "Our DFT code often warns that a k-mesh, which is shifted off Γ, lacks the crystal's symmetry. For 107 bulk crystals with that warning, the HSE06 gaps were within 0.1 eV of VASP's. Its effect on the slabs is untested. ", "warnings": ["HgCdTe₂'s bare levels, and so the dipole, are those of its partly filled plane, and may be far from a real surface's. So may the line-up, where the crystals hardly bond.", "The joined cell has rearranged, moving an atom of Hg in HgCdTe₂ by 1.5 Å, and another search could end elsewhere.", "Alone, the slab of HgCdTe₂ has rearranged, moving an atom of Hg by 1.5 Å, much as in the joined cell. Its bare levels are that slab's, and the work is measured against it."]}, "run_times": ["structure search with the learned potential PET-MAD and D3 (262 atoms): 931 s on 16 vCPUs (AMD EPYC).", "r²SCAN+rVV10 potentials and edges of a bulk crystal in our DFT code, 2 runs (2 to 4 atoms): 4 to 5 s each on 16 vCPUs (AMD EPYC).", "HSE06 band edges of a bulk crystal in our DFT code, 2 runs (2 to 4 atoms): 6 to 8 s each on 16 vCPUs (AMD EPYC).", "r²SCAN+rVV10 relaxation of a slab in our DFT code, 4 runs (64 to 262 atoms): 114 to 4,058 s each on 16 vCPUs (Intel Xeon).", "r²SCAN+rVV10 single point of a slab in our DFT code, 3 runs (64 to 262 atoms): 70 to 1,076 s each on 16 vCPUs (Intel Xeon)."]}